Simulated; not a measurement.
{"series": "Guests at the Σ11 (113)[1-10] symmetric tilt boundary of Al (fcc)", "what_changes": "the guest", "about": "These values are gathered from the members' own records, and the series may have further members that aren't given here. A pair of members is compared in the methods that have both. The methods disagree on it if two put it in opposite orders, each by more than any stated margin, and it's otherwise too close to tell if one is within that margin. Signs are counted likewise. A percentage is null where the mean size is within the margin. Agreement between methods doesn't show that they're right.", "quantities": [{"quantity": "segregation energy, in eV: the guest's lowest form at the boundary less its lowest in the bulk, so negative where it's bound", "methods_and_checks": ["r²SCAN relaxations, from a learned potential's search, with the other methods as single points on those structures, scaled to their own lattices. They're at 0 K, with one guest in a small periodic cell. In our tests on 14 cases in metals, twice the area moved the lowest segregation energy by 0.04 eV on average (6% of the mean size, and at most 0.20 eV), and the change in the work of separation by 0.05 eV on average (5% of the mean size, and at most 0.39 eV). Harder searches on other potentials found a form over 0.05 eV lower, in the bulk or at the boundary, in none of 40 random cases, and on the faces in 1 of 40. This sort missed its lab check, of segregation energies in metals. Differences between guests' enthalpies in one metal were off by 0.43 eV, or 139% of their measured size. The median of three of our higher-energy boundaries stood for a polycrystal. Ours is the lowest site's energy at 0 K, while a measurement is made hot, and averages over many sites."], "members": [{"member": "H", "r²SCAN": -0.24, "PBEsol": -0.14, "RPBE": -0.17}, {"member": "O", "r²SCAN": -0.11, "PBEsol": -0.09, "RPBE": -0.09}, {"member": "F", "r²SCAN": -0.54, "PBEsol": -0.43, "RPBE": -0.45}, {"member": "Mg", "r²SCAN": -0.13, "PBEsol": -0.12, "RPBE": -0.12}, {"member": "Si", "r²SCAN": -0.16, "PBEsol": -0.1, "RPBE": -0.1}, {"member": "Ti", "note": "In our tests transition metals in aluminium still felt their images in cells of this size, so the values may be off by about 0.1 eV, which can be all of a weak binding.", "r²SCAN": -0.08, "PBEsol": -0.06, "RPBE": -0.06}, {"member": "Cu", "r²SCAN": -0.05, "PBEsol": -0.06, "RPBE": -0.05}, {"member": "Zn", "r²SCAN": -0.07, "PBEsol": -0.06, "RPBE": -0.06}, {"member": "Ga", "r²SCAN": -0.14, "PBEsol": -0.1, "RPBE": -0.1}, {"member": "Zr", "note": "In our tests transition metals in aluminium still felt their images in cells of this size, so the values may be off by about 0.1 eV, which can be all of a weak binding.", "r²SCAN": -0.33, "PBEsol": -0.22, "RPBE": -0.21}], "agreement": {"margin": 0.05, "all methods": {"on_each_member's_sign": {"agree": 9, "disagree": 0, "too_close_to_tell": 1}, "on_each_pair's_order": {"agree": 21, "disagree": 0, "too_close_to_tell": 24}}, "PBEsol against r²SCAN": {"on_each_member's_sign": {"agree": 9, "disagree": 0, "too_close_to_tell": 1}, "on_each_pair's_order": {"agree": 22, "disagree": 0, "too_close_to_tell": 23}, "mean_difference": 0.047, "mean_absolute_difference_as_percent_of_the_mean_size": 26.5, "mean_absolute_difference_in_changes_between_members_as_percent_of_their_mean_size": 33.0}, "RPBE against r²SCAN": {"on_each_member's_sign": {"agree": 9, "disagree": 0, "too_close_to_tell": 1}, "on_each_pair's_order": {"agree": 24, "disagree": 0, "too_close_to_tell": 21}, "mean_difference": 0.044, "mean_absolute_difference_as_percent_of_the_mean_size": 23.8, "mean_absolute_difference_in_changes_between_members_as_percent_of_their_mean_size": 28.9}}}, {"quantity": "change in the ideal work of separation, in eV for each guest, when the boundary is parted into two free faces, with the guest in its lowest form on or just under either face", "methods_and_checks": ["r²SCAN relaxations, from a learned potential's search, with the other methods as single points on those structures, scaled to their own lattices. They're at 0 K, with one guest in a small periodic cell. In our tests on 14 cases in metals, twice the area moved the lowest segregation energy by 0.04 eV on average (6% of the mean size, and at most 0.20 eV), and the change in the work of separation by 0.05 eV on average (5% of the mean size, and at most 0.39 eV). Harder searches on other potentials found a form over 0.05 eV lower, in the bulk or at the boundary, in none of 40 random cases, and on the faces in 1 of 40. This sort passed its lab check, of the sign of a guest's effect on cohesion in metals. Most of those measurements are loose, and the size of the change is unchecked."], "members": [{"member": "H", "r²SCAN": -0.56, "PBEsol": -0.5, "RPBE": -0.56}, {"member": "O", "r²SCAN": -0.45, "PBEsol": -0.39, "RPBE": -0.47}, {"member": "F", "r²SCAN": -1.43, "PBEsol": -1.48, "RPBE": -1.44}, {"member": "Mg", "r²SCAN": -0.24, "PBEsol": -0.24, "RPBE": -0.17}, {"member": "Si", "r²SCAN": -0.25, "PBEsol": -0.15, "RPBE": -0.22}, {"member": "Ti", "note": "In our tests transition metals in aluminium still felt their images in cells of this size, so the values may be off by about 0.1 eV, which can be all of a weak binding.", "r²SCAN": 0.04, "PBEsol": 0.06, "RPBE": 0.05}, {"member": "Cu", "r²SCAN": 0.03, "PBEsol": 0.02, "RPBE": -0.01}, {"member": "Zn", "r²SCAN": -0.1, "PBEsol": -0.09, "RPBE": -0.16}, {"member": "Ga", "r²SCAN": -0.32, "PBEsol": -0.27, "RPBE": -0.35}, {"member": "Zr", "note": "In our tests transition metals in aluminium still felt their images in cells of this size, so the values may be off by about 0.1 eV, which can be all of a weak binding.", "r²SCAN": 0.33, "PBEsol": 0.44, "RPBE": 0.39}], "agreement": {"margin": 0.05, "all methods": {"on_each_member's_sign": {"agree": 8, "disagree": 0, "too_close_to_tell": 2}, "on_each_pair's_order": {"agree": 41, "disagree": 0, "too_close_to_tell": 4}}, "PBEsol against r²SCAN": {"on_each_member's_sign": {"agree": 8, "disagree": 0, "too_close_to_tell": 2}, "on_each_pair's_order": {"agree": 42, "disagree": 0, "too_close_to_tell": 3}, "mean_difference": 0.035, "mean_absolute_difference_as_percent_of_the_mean_size": 12.5, "mean_absolute_difference_in_changes_between_members_as_percent_of_their_mean_size": 11.6}, "RPBE against r²SCAN": {"on_each_member's_sign": {"agree": 8, "disagree": 0, "too_close_to_tell": 2}, "on_each_pair's_order": {"agree": 42, "disagree": 0, "too_close_to_tell": 3}, "mean_difference": 0.001, "mean_absolute_difference_as_percent_of_the_mean_size": 8.8, "mean_absolute_difference_in_changes_between_members_as_percent_of_their_mean_size": 9.8}}}]}